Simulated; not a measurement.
{"formula": "Ra2CmSbO6", "space_group": "Fm-3m", "property": "altermagnetism and spin splitting", "method": {"name": "r²SCAN", "program": "dft", "known_error": "Its classing of a given order agreed with a second analysis for all 137 antiferromagnets in our tests, so it is as sure as the calculated order and structure."}, "notes": ["The values leave out spin–orbit coupling.", "The remaining notes are on the crystal's structure and ground state.", "Nearly all the compounds of Cm and Ra from which the hull is built are copies of like elements' compounds, so a missing competing phase is likelier than usual.", "The gap in r²SCAN is typically 20 to 30% too narrow, by our tests.", "With spin–orbit coupling a gap in r²SCAN is usually too narrow, so it needn't be nearer the real one than the gap without.", "r²SCAN can choose the wrong magnetic order, or give one to a crystal that really has none."], "values": {"is_altermagnet": false, "largest_spin_moment_within_a_sphere_μB": 6.34}, "structure": {"cell": {"a": 8.645}, "sites": [["Ra", "8c", 0.25, 0.25, 0.25], ["Cm", "4a", 0, 0, 0], ["Sb", "4b", 0.5, 0.5, 0.5], ["O", "24e", 0.2681, 0, 0]], "relaxed_in": "r²SCAN", "starting_structure": "a guess, made by putting other elements into another crystal's structure, with its cell estimated from like compounds, by learned potentials and a fit to DFT's volumes"}, "ground_state": {"method": "r²SCAN", "program": "dft", "energy_above_hull_meV_per_atom": 0, "magnetic_order": "antiferromagnetic"}, "notes_on_the_results": {"notes": ["In the calculated order, spins are opposed in 2/3 of the Cm–Cm pairs at 6.11 Å and in none at 8.64 Å. The real crystal's pattern can be another.", "It isn't an altermagnet, since a translation takes one spin's atoms to the other's, which makes the two spins' bands the same at every k-point. None of the orders that were searched is one.", "The remaining notes are on the crystal's structure and ground state.", "The crystal's relaxation began in space group R-3 with 10 atoms in the primitive cell, and ended within 0.03 Å of the higher symmetry of space group Fm-3m."]}}